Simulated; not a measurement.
{"property": "local vibrational modes of a defect", "host": "monoclinic HfO₂", "formula": "HfO2", "defect": "N on a site of O paired with N on a site of O", "symbol": "N_O–N_O", "charge": "+4", "space_group_of_the_host": "P2_1/c", "series": ["Local modes of N on a site of O paired with another defect, in monoclinic HfO₂", "Local modes of N_O–N_O in monoclinic HfO₂, by charge", "Local modes of N_O–N_O(+4) across hosts"], "method": "Every value is calculated by DFT, and not measured, in the plane-wave PAW program VASP 6.6.1, and is in the meta-GGA r²SCAN unless it's under another method's name. The cell has 96 sites, on the lattice of r²SCAN in our DFT code, with one mean-value k-point, a cutoff of 500 eV and the PAW files Hf_sv_GW, N_GW_new and O_GW_new. Its charge has a uniform background, and its forces no correction for that. Each run began with a rough one in PBEsol, from neutral atoms, whose mismatch in charge can set off a BRMIX warning there. The form and spin that it starts from were the lowest at this charge in HSE06, in a search of many sites, shapes and spins in our DFT code, on an earlier build, in which this charge is stable for some Fermi levels. That leaves out states whose carrier spreads into the host's bands. Such a search misses a lower form in about 4% of cases. r²SCAN relaxed that start, and moved each light atom (N#2 and N#1) by ±0.02 Å along three axes. The other force constants began as the perfect supercell's in r²SCAN, with guessed springs for new bonds. Those that a local mode needs were then calculated, by further moves along it, until at least 95% of it lay along calculated moves. That analysis is by our own code. To compare methods, the screened hybrid HSE06 and the GGAs PBEsol and RPBE were each set to relax the defect in that cell, and to move it there along the highest of those modes, up to three (only the highest of a degenerate set), allowing for a small change in their shape. All keep that one lattice. Each method's own would change its values. There is no dispersion term, spin–orbit coupling, temperature or zero-point expansion of the lattice.", "lab_check": "For modes of heavier atoms, r²SCAN passed a check against 45 measured lines in semiconductors, with none in an oxide. It found no mode for one. Its harmonic values of the rest were 2.0% off on average and 9% at worst, and its changes between defects in one host were 8% off, with the right sign in 269 of the 270 that were over 3%. HSE06 was about 2% off, and PBEsol and RPBE 3 to 4% too low. Over both H and heavier atoms, 45 isotope shifts were 4.6% off. Most of the measured lines were read in abstracts, reviews and tables, and no mode in a gap of the host's bands was among them.", "known_error": "In 95 defects in oxides, nitrides and other crystals with wide gaps, a cell of about twice this size changed local modes by 0.5% on average and 2.6% at most, but for one that relaxed otherwise. A 2×2×2 k-mesh changed those of about 120 defects by 0.2% on average and 3% at most. Harder PAW files at 950 eV changed 115 defects' modes by 0.5% on average and 7% at most. Moving every atom changed three defects' by at most 0.2%. A mode near a band's edge can count as local in one cell and not in another, and one can be missed if it's weakly localised, above all in a gap, or if it lies mostly on a displaced neighbour. Under 1,000 cm⁻¹ HSE06's values, which come from its forces, are now and then rough. ", "definitions": "A local mode here lies outside the perfect crystal's phonon bands (over 1% above their top, or in a gap and 2.5% clear of them), and has at least 30% of its kinetic energy on the light atoms and their neighbours. The defect's other atoms may have modes of their own, which are given apart, and only where they were calculated and lie over 2% above the bands. The point group is that of the atoms within about 3 Å of the defect, to 0.05 Å. Modes that it makes degenerate are given as one, at their mean, since the cell's shape and its k-points can split them, and can lower the point group too. Wavenumbers are harmonic unless they're called anharmonic, and are for each element's commonest isotope. Whether a mode shows in infrared absorption or Raman scattering isn't calculated. A light atom's force constants and own wavenumbers are with every other atom held, along its three principal axes, and aren't lines of a spectrum. Its quartiles are those of the wavenumbers among which its kinetic energy along that axis is shared once all atoms move. Inside the host's bands these are rough, since they rest mostly on the perfect crystal's force constants, and are no sharp lines. A small v is a vacancy.", "notes": ["In its shape's description a list of an atom's neighbours stops at twelve, so more can lie within its range of lengths."], "structure_in_r²SCAN": {"shape": "One N lies between the sites, with 1 N at 1.12 Å, 7 O at 2.39 to 3.00 Å and 4 Hf at 2.55 to 2.97 Å. One N lies between the sites, with 1 N at 1.12 Å, 8 O at 2.36 to 3.00 Å and 3 Hf at 2.43 to 2.98 Å. A 3-fold site of O is empty, 2.00 Å from the N and 1.03 Å from the N. A 3-fold site of O is empty, 1.13 Å from the N and 2.12 Å from the N. The two empty sites are 2.83 Å apart. Those two atoms are 1.12 Å apart.", "point_group": "C1", "atoms_Å": {"N#1": "0.000 0.000 0.000", "N#2": "0.020 -1.082 0.274", "Hf#3": "-2.251 -0.636 1.008", "Hf#4": "1.235 -3.306 0.289", "Hf#5": "1.326 2.131 0.450", "Hf#6": "-1.382 1.679 -1.898"}, "largest_force_left_eV/Å": 0.004}, "electrons_in_r²SCAN": {"net_spin_μB": 0, "least_gap_within_one_spin_at_the_k_point_eV": 1.89, "energies_of_other_net_spins_above_it_unrelaxed_eV": {"2 μB": 2.42}}, "top_of_the_host's_phonon_bands_in_r²SCAN": "820 cm⁻¹, from the force constants of a perfect cell of 144 sites. Those lack the long-range field of the longest longitudinal optical waves, which may lie higher, or in a gap. Without that field a gap among the optical bands can also close, and a mode in it then isn't listed.", "local_modes": [{"r²SCAN_wavenumber_cm⁻¹": 2235, "degeneracy": 1, "lies": "172% above the host's phonon bands", "motion": "It mainly stretches N#2–N#1.", "shares_of_its_kinetic_energy": {"N#1": 0.5, "N#2": 0.5}, "moves_for_a_longest_of_1": {"N#1": "-0.02 0.97 -0.24", "N#2": "0.03 -0.96 0.25"}, "changes_of_bonds_with_those_moves": {"N#1–N#2": 1.99, "N#2–Hf#3": 0.13, "N#2–Hf#4": -0.86, "N#1–Hf#3": 0.32, "N#1–Hf#5": -0.76, "N#1–Hf#6": -0.73}, "isotopes_in_r²SCAN": [{"change": "¹⁵N in place of ¹⁴N at N#2 and N#1", "wavenumber_cm⁻¹": 2159, "shift_cm⁻¹": -75.5}], "by_method_cm⁻¹": {"r²SCAN": 2235, "HSE06": 2391, "PBEsol": 2141, "RPBE": 2138, "r²SCAN with harder PAW files at 950 eV": 2202}, "methods'_range_as_%_of_their_mean": 11.4}], "light_atoms_in_r²SCAN": [{"atom": "N#2", "neighbours_Å": {"N#1": 1.116, "Hf#3": 2.428, "Hf#4": 2.535}, "principal_axes": [{"axis": "0.02 -0.97 0.25", "force_constant_eV/Å²": 128.7, "own_wavenumber_cm⁻¹": 1581, "quartiles_cm⁻¹": [190, 440, 2230]}, {"axis": "-0.45 0.21 0.87", "force_constant_eV/Å²": 7.55, "own_wavenumber_cm⁻¹": 383, "quartiles_cm⁻¹": [310, 400, 420]}, {"axis": "0.89 0.13 0.43", "force_constant_eV/Å²": 5.13, "own_wavenumber_cm⁻¹": 316, "quartiles_cm⁻¹": [290, 310, 330]}]}, {"atom": "N#1", "neighbours_Å": {"N#2": 1.116, "Hf#3": 2.547, "Hf#5": 2.55, "Hf#6": 2.886}, "principal_axes": [{"axis": "0.02 -0.97 0.24", "force_constant_eV/Å²": 130.8, "own_wavenumber_cm⁻¹": 1594, "quartiles_cm⁻¹": [190, 2230, 2230]}, {"axis": "0.77 -0.14 -0.63", "force_constant_eV/Å²": 6.39, "own_wavenumber_cm⁻¹": 352, "quartiles_cm⁻¹": [320, 360, 380]}, {"axis": "0.64 0.19 0.74", "force_constant_eV/Å²": 3.29, "own_wavenumber_cm⁻¹": 253, "quartiles_cm⁻¹": [200, 230, 270]}]}], "bonds_by_method_Å": {"N#1–N#2": {"r²SCAN": 1.116, "HSE06": 1.104, "PBEsol": 1.13, "RPBE": 1.131, "r²SCAN with harder PAW files at 950 eV": 1.113}}, "host_crystal": {"primitive_cell_Å": ["5.1136 0.0000 -0.0068", "0.0000 5.1816 0.0000", "-0.8647 0.0000 5.2237"], "supercell_matrices": {"96 sites": [[0, 0, -2], [2, 0, 1], [-1, -2, 0]]}}, "run_times": ["r²SCAN relaxation, force constants and local modes, in VASP, in the small cell (96 atoms): 1,809 s on 32 vCPUs (AMD EPYC).", "HSE06 relaxation and displacements, in VASP, in the small cell (96 atoms): 5,221 s on 32 vCPUs (AMD EPYC).", "PBEsol relaxation and displacements, in VASP, in the small cell (96 atoms): 1,548 s on 16 vCPUs (AMD EPYC).", "RPBE relaxation and displacements, in VASP, in the small cell (96 atoms): 1,093 s on 16 vCPUs (Intel Xeon).", "r²SCAN relaxation and displacements, in VASP, in the small cell, with harder PAW files at 950 eV (96 atoms): 4,415 s on 16 vCPUs (Intel Xeon).", "r²SCAN single point at another spin, in VASP, in the small cell (96 atoms): 313 s on 32 vCPUs (Intel Xeon)."]}